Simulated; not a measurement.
{"material": "Fm-3m BaS(100) on P4mm BaTiO₃(100)", "family": "junctions of semiconductors and insulators", "design": {"substrate": "BaTiO3", "film": "BaS", "fit": 1}, "method": "One abrupt interface between two stoichiometric slabs in vacuum, at 0 K, with the film strained to the substrate. Indices are on the axes of each space group's standard setting. Each crystal was relaxed beforehand in r²SCAN+rVV10 in VASP. The learned potential PET-MAD ranked its faces and endings, and with D3 chose the arrangement, and but for magnetic metals and some other magnets set the film's thinning and inner displacements and each slab's far face, which DFT holds as they are. r²SCAN+rVV10 in our DFT code (PAW, 480 eV, dipole correction) relaxed up to 6 Å on each side of the interface, and the same atoms of each slab alone, for up to three pairs of endings. The values are those of the pair with the highest work of separation less the cost of its two cuts, which is the potential's less what the bare slabs gain in DFT. Band edges are those of the unstrained bulk crystals in HSE06, plus any spin–orbit shift from r²SCAN in VASP, lined up by the atoms' potentials in each slab's middle, and followed to the interface along any field there.", "check_against_measurements": {"summary": "The valence offsets were compared with published measurements on 103 pairs, whatever face was measured, and the conduction offsets on 40, many of them derived from measured gaps. They were 0.91 and 0.93 eV off (root mean square). Half of the valence offsets were within 0.38 eV, but 19 missed by over 1 eV, and the worst by 3.9 eV. Sorted afterwards, those with a face that is said to be made neutral by a partly filled plane, or with a warning of a field, did no better than predicting no change, and those with a gap of over 6 eV were about 1.2 eV off. The work and the dipole are unchecked. About a fifth of the library was added after this comparison: most of its magnets, ordered alloys and semimetals, every crystal of over 24 atoms, and those with Pr, Nd or a noble gas.", "properties": {"valence offset": {"bar": "missed, with a mean error in a change of 0.92 eV, against a bar of 0.35 and 1.76 for predicting no change", "least_change_taken_as_resolved": "0.95 eV"}, "conduction offset": {"bar": "missed, with a mean error in a change of 0.70 eV, against a bar of 0.35 and 1.42 for predicting no change", "least_change_taken_as_resolved": "0.95 eV"}}}, "known_limit": "Our DFT code often warns that a k-mesh, which is shifted off Γ, lacks the crystal's symmetry. For 107 bulk crystals with that warning, the HSE06 gaps were within 0.1 eV of VASP's. Its effect on the slabs is untested.", "warnings": ["Nothing tests how far the two crystals would react in time, or whether this interface could be grown. Other faces, endings or oxygen contents can give very different values."], "caution": "Some of these results are doubtful; see the notes after them.", "substrate": {"formula": "BaTiO3", "space_group": "P4mm", "lattice_lengths_A": [3.976, 3.976, 4.038], "face": "(100)", "cells_in_the_ending": 1, "outer_planes_before_relaxing": "TiO₂, BaO at 2.0 Å", "on_the_relaxed_bare_face": "each element's outermost atom lies at a depth of 0.0 Å for O, 0.1 Å for Ti and 1.9 Å for Ba", "hse06_gap_eV": 3.28, "r2scan_rvv10_gap_without_spin_orbit_coupling_eV": 2.21, "spin_orbit_coupling_included": true, "bare_ionisation_energy_eV": 7.46, "bare_electron_affinity_eV": 4.17}, "film": {"formula": "BaS", "space_group": "Fm-3m", "lattice_lengths_A": [6.388, 6.388, 6.388], "face": "(100)", "cells_in_the_ending": 1, "outer_planes_before_relaxing": "BaS, BaS at 3.2 Å", "on_the_relaxed_bare_face": "each element's outermost atom lies at a depth of 0.0 Å for Ba and 0.0 Å for S", "note": "The lattice lengths are the unstrained crystal's, and the bare levels the strained film's.", "hse06_gap_eV": 3.07, "r2scan_rvv10_gap_without_spin_orbit_coupling_eV": 2.5, "spin_orbit_coupling_included": true, "bare_ionisation_energy_eV": 4.89, "bare_electron_affinity_eV": 1.82}, "fit": "4 cells of BaS(100) on 5 of BaTiO₃(100), with [01-1] along [02-1], in 80.3 Å² and 173 atoms; the film is strained by −0.1% and −1.6% in the plane and +0.5% along its normal", "values": {"valence_offset_eV": 1.49, "conduction_offset_eV": 1.27, "work_of_separation_J_per_m2": 0.74, "shortest_distance_across_A": 2.37, "interface_dipole_eV": -1.08, "alignment": "staggered (type II), with the lower conduction edge in BaTiO₃ and the higher valence edge in BaS"}, "standard_errors": {}, "definitions": {"valence_offset_eV": "The film's valence edge less the substrate's.", "conduction_offset_eV": "The film's conduction edge less the substrate's.", "work_of_separation_J_per_m2": "The energy to part the interface into two relaxed slabs, with the film still strained.", "shortest_distance_across_A": "The shortest distance between an atom of the substrate and one of the film.", "interface_dipole_eV": "How far joining raises the film's levels against the substrate's, from where a common vacuum level puts them."}, "search": ["the learned potential PET-MAD, with D3's dispersion, relaxed 32 placings of 2 pairs of endings, and has a work of separation of 0.81 J/m² for this one", "BaTiO₃ ends, before relaxing and in one cell of its face, in TiO₂, BaO at 2.0 Å", "BaS ends, before relaxing and in one cell of its face, in BaS, BaS at 3.2 Å"], "other_endings": ["in the same DFT with BaTiO₃ ending in BaO, TiO₂ at 2.0 Å, which ranks 0.35 J/m² behind: valence offset −0.42 eV, conduction offset −0.64 eV, dipole +0.64 eV and work of separation 0.38 J/m², with a bare ionisation energy of 3.83 eV for BaTiO₃ and Ba–O nearest across (its joined cell's furthest atom, of Ba, moved 0.26 Å)"], "bonding": "shortest distance across 2.37 Å (S–Ti, the film's atom first); contacts within 1.17 times their covalent radii and 0.7 Å of both atoms' shortest: S–Ti 2.5 per nm² at 2.37–2.61 Å, Ba–O 7.5 per nm² at 2.61–3.12 Å, Ba–Ti 1.2 per nm² at 3.28 Å", "structure": {"cell_A": [[-7.952, 4.038, 0.0], [-3.976, -8.076, 0.0], [0.0, 0.0, 50.4]], "symbols": "Ba O Ti O O Ba O Ti O O Ba O Ti O O Ba O Ti O O Ba O Ti O O Ba O Ti O O Ba O Ti O O Ba O Ti O O Ba O Ti O O Ba O Ti O O Ba O Ti O O Ba O Ti O O Ba O Ti O O Ba O Ti O O Ba O Ti O O Ba O Ti O O Ba O Ti O O Ba O Ti O O Ba O Ti O O Ba O Ti O O Ba O Ti O O Ba O Ti O O Ba O Ti O O Ba O Ti O O Ba O Ti O O Ba S Ba S Ba S Ba S Ba S Ba S Ba S Ba S Ba S Ba S Ba S Ba S Ba S Ba S Ba S Ba S Ba S Ba S Ba S Ba S Ba S Ba S Ba S Ba S", "substrate_atoms": 125, "positions_from_the_learned_potential_A": [[-7.94, -4.02, 6.88], [-5.97, -2.07, 6.83], [-5.95, -1.96, 8.73], [-5.97, -0.07, 8.74], [-7.96, -2.06, 8.74], [-7.95, -4.02, 10.78], [-5.97, -2.07, 10.77], [-5.96, -1.95, 12.74], [-5.96, -0.08, 12.74], [-7.95, -2.06, 12.74], [-7.95, -4.03, 14.73], [-5.96, -2.06, 14.73], [-5.96, -1.95, 16.72], [-5.96, -0.08, 16.72], [-7.95, -2.06, 16.72], [-7.95, -4.03, 18.71], [-5.96, -2.06, 18.71], [-5.89, -1.95, 20.67], [-5.97, -0.14, 20.73], [-7.98, -2.07, 20.72], [-7.98, -4.17, 22.84], [-5.99, -2.17, 22.72], [-5.8, -2.23, 24.57], [-5.96, -0.55, 24.99], [-8.01, -2.2, 24.69], [-7.94, 0.02, 6.88], [-5.97, 1.97, 6.83], [-5.95, 2.07, 8.73], [-9.94, -4.11, 8.74], [-7.96, 1.98, 8.74], [-7.95, 0.01, 10.78], [-5.97, 1.97, 10.77], [-5.96, 2.09, 12.74], [-9.94, -4.12, 12.74], [-7.95, 1.97, 12.74], [-7.95, 0.01, 14.73], [-5.96, 1.97, 14.73], [-5.96, 2.09, 16.72], [-9.94, -4.12, 16.72], [-7.95, 1.97, 16.72], [-7.95, 0.01, 18.71], [-5.96, 1.97, 18.71], [-5.93, 2.13, 20.74], [-9.94, -4.07, 20.69], [-8.01, 1.99, 20.65], [-7.77, 0.05, 22.84], [-6.05, 2.02, 22.55], [-6.3, 2.66, 25.34], [-10.14, -3.78, 24.68], [-8.03, 2.0, 24.92], [-3.97, -4.02, 6.88], [-2.0, -2.07, 6.83], [-1.97, -1.96, 8.73], [-1.99, -0.07, 8.74], [-3.98, -2.06, 8.74], [-3.97, -4.02, 10.78], [-1.99, -2.07, 10.77], [-1.99, -1.95, 12.74], [-1.99, -0.08, 12.74], [-3.98, -2.06, 12.74], [-3.98, -4.03, 14.73], [-1.99, -2.06, 14.73], [-1.99, -1.95, 16.72], [-1.99, -0.08, 16.72], [-3.98, -2.06, 16.72], [-3.98, -4.03, 18.71], [-1.99, -2.06, 18.71], [-1.93, -1.94, 20.62], [-2.03, -0.09, 20.72], [-4.02, -2.1, 20.73], [-3.97, -4.13, 22.64], [-1.9, -2.07, 22.64], [-2.03, -2.01, 24.42], [-2.05, -0.18, 24.74], [-3.91, -2.23, 24.5], [-3.97, 0.02, 6.88], [-5.97, -6.11, 6.83], [-5.95, -6.0, 8.73], [-5.97, -4.11, 8.74], [-3.98, 1.98, 8.74], [-3.97, 0.01, 10.78], [-5.97, -6.1, 10.77], [-5.96, -5.99, 12.74], [-5.96, -4.12, 12.74], [-3.98, 1.97, 12.74], [-3.98, 0.01, 14.73], [-5.96, -6.1, 14.73], [-5.96, -5.99, 16.72], [-5.96, -4.12, 16.72], [-3.98, 1.97, 16.72], [-3.98, 0.01, 18.71], [-5.96, -6.1, 18.71], [-5.96, -6.02, 20.61], [-6.0, -4.18, 20.73], [-3.98, 1.95, 20.73], [-4.08, 0.14, 22.93], [-6.03, -6.12, 22.99], [-5.76, -6.09, 24.88], [-6.13, -4.22, 24.98], [-4.68, 1.99, 25.13], [-3.97, -8.06, 6.88], [-9.95, -2.07, 6.83], [-9.92, -1.96, 8.73], [-9.94, -0.07, 8.74], [-3.98, -6.1, 8.74], [-3.97, -8.06, 10.78], [-9.94, -2.07, 10.77], [-9.94, -1.95, 12.74], [-9.94, -0.08, 12.74], [-3.98, -6.1, 12.74], [-3.98, -8.06, 14.73], [-9.94, -2.06, 14.73], [-9.94, -1.95, 16.72], [-9.94, -0.08, 16.72], [-3.98, -6.1, 16.72], [-3.98, -8.06, 18.71], [-9.94, -2.06, 18.71], [-9.83, -1.95, 20.64], [-9.95, -0.1, 20.68], [-4.06, -6.13, 20.74], [-3.99, -8.04, 22.69], [-9.94, -1.99, 22.68], [-9.75, -1.85, 24.49], [-9.9, -0.02, 24.66], [-4.0, -5.99, 24.93], [-6.36, -6.78, 43.57], [-1.39, -1.73, 43.56], [-1.4, -1.72, 40.41], [-6.37, -6.77, 40.42], [-6.37, -6.77, 37.2], [-1.4, -1.73, 37.2], [-1.4, -1.73, 33.99], [-6.37, -6.77, 33.99], [-6.37, -6.74, 30.7], [-1.4, -1.7, 30.78], [-1.4, -1.79, 27.63], [-6.26, -6.66, 27.44], [-10.34, -4.76, 43.57], [-5.37, 0.29, 43.56], [-5.37, 0.3, 40.41], [-10.34, -4.75, 40.42], [-10.34, -4.75, 37.2], [-5.37, 0.29, 37.2], [-5.37, 0.29, 33.99], [-10.34, -4.75, 33.99], [-10.33, -4.77, 30.8], [-5.34, 0.31, 30.8], [-5.26, 0.17, 27.38], [-6.41, 3.2, 27.65], [-4.38, -2.74, 43.57], [-3.38, -5.77, 43.56], [-3.38, -5.76, 40.41], [-4.38, -2.73, 40.42], [-4.38, -2.73, 37.2], [-3.39, -5.76, 37.2], [-3.39, -5.76, 33.99], [-4.38, -2.73, 33.99], [-4.42, -2.72, 30.78], [-3.39, -5.78, 30.82], [-3.39, -5.62, 27.63], [-4.43, -2.73, 27.7], [-8.35, -0.72, 43.57], [-7.36, -3.75, 43.56], [-7.36, -3.74, 40.41], [-8.35, -0.71, 40.42], [-8.36, -0.72, 37.2], [-7.36, -3.74, 37.2], [-7.36, -3.74, 33.99], [-8.36, -0.72, 33.99], [-8.32, -0.73, 30.77], [-7.38, -3.77, 30.78], [-7.43, -3.72, 27.32], [-8.39, -0.73, 27.76]], "relaxed_positions_A": [[-7.94, -4.02, 6.88], [-5.97, -2.07, 6.83], [-5.95, -1.96, 8.73], [-5.97, -0.07, 8.74], [-7.96, -2.06, 8.74], [-7.95, -4.02, 10.78], [-5.97, -2.07, 10.77], [-5.96, -1.95, 12.74], [-5.96, -0.08, 12.74], [-7.95, -2.06, 12.74], [-7.95, -4.03, 14.73], [-5.96, -2.06, 14.73], [-5.96, -1.95, 16.72], [-5.96, -0.08, 16.72], [-7.95, -2.06, 16.72], [-7.95, -4.03, 18.71], [-5.96, -2.06, 18.71], [-5.89, -1.95, 20.7], [-5.97, -0.13, 20.73], [-7.98, -2.07, 20.71], [-7.99, -4.17, 22.85], [-5.99, -2.17, 22.71], [-5.8, -2.23, 24.58], [-5.96, -0.55, 24.99], [-7.99, -2.19, 24.67], [-7.94, 0.02, 6.88], [-5.97, 1.97, 6.83], [-5.95, 2.07, 8.73], [-9.94, -4.11, 8.74], [-7.96, 1.98, 8.74], [-7.95, 0.01, 10.78], [-5.97, 1.97, 10.77], [-5.96, 2.09, 12.74], [-9.94, -4.12, 12.74], [-7.95, 1.97, 12.74], [-7.95, 0.01, 14.73], [-5.96, 1.97, 14.73], [-5.96, 2.09, 16.72], [-9.94, -4.12, 16.72], [-7.95, 1.97, 16.72], [-7.95, 0.01, 18.71], [-5.96, 1.97, 18.71], [-5.92, 2.14, 20.74], [-9.94, -4.07, 20.68], [-8.0, 1.99, 20.64], [-7.76, 0.06, 22.87], [-6.05, 2.03, 22.55], [-6.3, 2.67, 25.35], [-10.12, -3.77, 24.69], [-8.03, 2.02, 24.91], [-3.97, -4.02, 6.88], [-2.0, -2.07, 6.83], [-1.97, -1.96, 8.73], [-1.99, -0.07, 8.74], [-3.98, -2.06, 8.74], [-3.97, -4.02, 10.78], [-1.99, -2.07, 10.77], [-1.99, -1.95, 12.74], [-1.99, -0.08, 12.74], [-3.98, -2.06, 12.74], [-3.98, -4.03, 14.73], [-1.99, -2.06, 14.73], [-1.99, -1.95, 16.72], [-1.99, -0.08, 16.72], [-3.98, -2.06, 16.72], [-3.98, -4.03, 18.71], [-1.99, -2.06, 18.71], [-1.92, -1.94, 20.64], [-2.03, -0.09, 20.72], [-4.01, -2.1, 20.72], [-3.96, -4.13, 22.65], [-1.89, -2.08, 22.64], [-2.03, -2.01, 24.42], [-2.06, -0.17, 24.69], [-3.91, -2.21, 24.48], [-3.97, 0.02, 6.88], [-5.97, -6.11, 6.83], [-5.95, -6.0, 8.73], [-5.97, -4.11, 8.74], [-3.98, 1.98, 8.74], [-3.97, 0.01, 10.78], [-5.97, -6.1, 10.77], [-5.96, -5.99, 12.74], [-5.96, -4.12, 12.74], [-3.98, 1.97, 12.74], [-3.98, 0.01, 14.73], [-5.96, -6.1, 14.73], [-5.96, -5.99, 16.72], [-5.96, -4.12, 16.72], [-3.98, 1.97, 16.72], [-3.98, 0.01, 18.71], [-5.96, -6.1, 18.71], [-5.96, -6.01, 20.67], [-6.0, -4.17, 20.73], [-3.98, 1.96, 20.72], [-4.09, 0.15, 22.94], [-6.02, -6.12, 22.92], [-5.76, -6.09, 24.87], [-6.13, -4.24, 24.96], [-4.69, 1.99, 25.11], [-3.97, -8.06, 6.88], [-9.95, -2.07, 6.83], [-9.92, -1.96, 8.73], [-9.94, -0.07, 8.74], [-3.98, -6.1, 8.74], [-3.97, -8.06, 10.78], [-9.94, -2.07, 10.77], [-9.94, -1.95, 12.74], [-9.94, -0.08, 12.74], [-3.98, -6.1, 12.74], [-3.98, -8.06, 14.73], [-9.94, -2.06, 14.73], [-9.94, -1.95, 16.72], [-9.94, -0.08, 16.72], [-3.98, -6.1, 16.72], [-3.98, -8.06, 18.71], [-9.94, -2.06, 18.71], [-9.83, -1.95, 20.66], [-9.95, -0.09, 20.68], [-4.05, -6.13, 20.74], [-3.98, -8.03, 22.71], [-9.94, -1.99, 22.69], [-9.74, -1.85, 24.51], [-9.89, -0.01, 24.65], [-4.0, -6.0, 24.92], [-6.37, -6.78, 43.56], [-1.4, -1.73, 43.55], [-1.4, -1.73, 40.41], [-6.37, -6.77, 40.42], [-6.37, -6.78, 37.19], [-1.4, -1.73, 37.19], [-1.4, -1.73, 33.98], [-6.37, -6.78, 33.98], [-6.38, -6.75, 30.73], [-1.41, -1.7, 30.74], [-1.42, -1.81, 27.64], [-6.25, -6.66, 27.37], [-10.35, -4.76, 43.56], [-5.38, 0.29, 43.55], [-5.38, 0.29, 40.41], [-10.35, -4.75, 40.42], [-10.35, -4.76, 37.19], [-5.38, 0.29, 37.19], [-5.38, 0.29, 33.98], [-10.35, -4.76, 33.98], [-10.33, -4.77, 30.83], [-5.35, 0.31, 30.76], [-5.28, 0.17, 27.4], [-6.42, 3.2, 27.66], [-4.38, -2.74, 43.56], [-3.39, -5.77, 43.55], [-3.39, -5.76, 40.41], [-4.38, -2.73, 40.42], [-4.39, -2.74, 37.19], [-3.39, -5.77, 37.19], [-3.39, -5.77, 33.98], [-4.39, -2.74, 33.98], [-4.43, -2.73, 30.79], [-3.4, -5.78, 30.79], [-3.39, -5.62, 27.65], [-4.46, -2.73, 27.68], [-8.36, -0.72, 43.56], [-7.37, -3.75, 43.55], [-7.37, -3.74, 40.41], [-8.36, -0.72, 40.42], [-8.36, -0.72, 37.19], [-7.37, -3.75, 37.19], [-7.37, -3.75, 33.98], [-8.36, -0.72, 33.98], [-8.33, -0.74, 30.79], [-7.39, -3.78, 30.74], [-7.44, -3.72, 27.34], [-8.4, -0.74, 27.75]], "largest_force_eV_per_A": 0.05}, "notes_on_the_results": {"warnings": ["The crystals have begun to react or mix, and the values include that. These atoms have lost at least half of their shortest bonds to their own crystal, and are bonded to the other: 1 O of BaTiO₃ (from Ti to Ba)."]}, "run_times": ["structure search with the learned potential PET-MAD and D3 (173 atoms): 450 s on 16 vCPUs (AMD EPYC).", "r²SCAN+rVV10 potentials and edges of a bulk crystal in our DFT code, 2 runs (2 to 5 atoms): 5 to 7 s each on 16 vCPUs (AMD EPYC, Intel Xeon).", "HSE06 band edges of a bulk crystal in our DFT code, 2 runs (2 to 5 atoms): 8 to 14 s each on 16 vCPUs (AMD EPYC, Intel Xeon).", "r²SCAN+rVV10 relaxation of a slab in our DFT code, 5 runs (48 to 173 atoms): 22 to 349 s each on 16 vCPUs (AMD EPYC).", "r²SCAN+rVV10 single point of a slab in our DFT code, 2 runs (173 atoms): 238 to 240 s each on 60 vCPUs (AMD EPYC).", "r²SCAN+rVV10 single point of a slab in our DFT code, 3 runs (48 to 125 atoms): 41 to 141 s each on 16 vCPUs (AMD EPYC)."]}